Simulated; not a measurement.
{"series": "Selective deposition: Ru(tmm)(CO)₃ [tricarbonyl(trimethylenemethane)ruthenium] on a layer of each inhibitor on amorphous WO₃ with 4.1 OH per nm² (a model of tungsten's native oxide)", "what_changes": "the inhibitor", "about": "These values are gathered from the members' own records, and the series may have further members that aren't given here. A pair of members is compared in the methods that have both. The methods disagree on it if two put it in opposite orders, each by more than any stated margin, and it's otherwise too close to tell if one is within that margin. Signs are counted likewise. A percentage is null where the mean size is within the margin. Agreement between methods doesn't show that they're right.", "quantities": [{"quantity": "the whole precursor's adsorption energy on the full layer, in eV", "methods_and_checks": ["Plane-wave PAW DFT on slabs in the DFT code. Learned potentials proposed the structures, r²SCAN+rVV10 converged them, and any other method is a single point on those. Energies have no zero-point terms. Each member has the fastest of its searched reactions, by transition-state theory at 250 °C and 10 Pa, so the sort can change along the series. A product can fall back until its by-product leaves, or until a further step uses it up, which is assumed to take a second. An H atom that splits off an arriving molecule on a metal is assumed not to return. The layer is one packing in a small periodic cell, on an ideal slab, and a missing molecule repeats in every cell. A real layer has a range of gaps, and boundaries and dirt, and can spread aside to make room. A co-reactant can also change it, as by hydrolysing a silane's remaining ligands. So these numbers don't say whether a real film grows. No barrier in a layer has been checked against a measurement. Forty cases on layers were searched again, from another seed and with twice the effort. In r²SCAN+rVV10, 76 bound states moved by 0.06 eV on average (5% of the binding), and three were lower by 0.2 to 0.9 eV. 126 reactions' tops moved by 0.15 eV (13% of their mean distance from the gas's level): 12 were lower by 0.2 to 1.3 eV, and 14 higher by 0.2 to 1.0. So the fastest rate at 250 °C moved over a hundredfold on 17 of 75 faces. Both searches share their potentials and their rules for sites, and can miss the same path. These are calculated steps on ideal slabs, and no forecast of whether or where a film grows, even where the methods agree. A rule that we built on such steps called 22 of 50 published cases of selective deposition rightly (44%), where always saying “no selectivity” gets 25."], "members": [{"member": "AcOH [acetic acid]", "r²SCAN+rVV10": -0.78, "rev-vdW-DF2": -0.64, "optB88-vdW": -0.97, "HSE06-D3(BJ)": -0.87}, {"member": "SiMe₃(NMe₂) [(dimethylamino)trimethylsilane]", "r²SCAN+rVV10": -0.48, "rev-vdW-DF2": -0.42, "optB88-vdW": -0.63, "HSE06-D3(BJ)": -0.51, "ωB97M-V": -0.51}, {"member": "hexyne [3-hexyne]", "r²SCAN+rVV10": -0.69, "rev-vdW-DF2": -0.58, "optB88-vdW": -0.88, "HSE06-D3(BJ)": -0.69}]}, {"quantity": "the energy of the fastest reaction's top on the full layer, from the reactants, in eV", "methods_and_checks": ["Plane-wave PAW DFT on slabs in the DFT code. Learned potentials proposed the structures, r²SCAN+rVV10 converged them, and any other method is a single point on those. Energies have no zero-point terms. Each member has the fastest of its searched reactions, by transition-state theory at 250 °C and 10 Pa, so the sort can change along the series. A product can fall back until its by-product leaves, or until a further step uses it up, which is assumed to take a second. An H atom that splits off an arriving molecule on a metal is assumed not to return. The layer is one packing in a small periodic cell, on an ideal slab, and a missing molecule repeats in every cell. A real layer has a range of gaps, and boundaries and dirt, and can spread aside to make room. A co-reactant can also change it, as by hydrolysing a silane's remaining ligands. So these numbers don't say whether a real film grows. No barrier in a layer has been checked against a measurement. Forty cases on layers were searched again, from another seed and with twice the effort. In r²SCAN+rVV10, 76 bound states moved by 0.06 eV on average (5% of the binding), and three were lower by 0.2 to 0.9 eV. 126 reactions' tops moved by 0.15 eV (13% of their mean distance from the gas's level): 12 were lower by 0.2 to 1.3 eV, and 14 higher by 0.2 to 1.0. So the fastest rate at 250 °C moved over a hundredfold on 17 of 75 faces. Both searches share their potentials and their rules for sites, and can miss the same path. These are calculated steps on ideal slabs, and no forecast of whether or where a film grows, even where the methods agree. A rule that we built on such steps called 22 of 50 published cases of selective deposition rightly (44%), where always saying “no selectivity” gets 25."], "members": [{"member": "AcOH [acetic acid]", "note": "Ru(tmm)(CO)₃ → Ru(tmm)(CO)₂* + CO. Its top is a constrained structure, and no saddle.", "r²SCAN+rVV10": 0.95, "rev-vdW-DF2": 1.05, "optB88-vdW": 0.67, "HSE06-D3(BJ)": 0.96}, {"member": "SiMe₃(NMe₂) [(dimethylamino)trimethylsilane]", "note": "O–H* + Ru(tmm)(CO)₃ → O–Ru(CO)₃(tmm·H)*.", "r²SCAN+rVV10": 2.42, "rev-vdW-DF2": 2.73, "optB88-vdW": 2.35, "HSE06-D3(BJ)": 2.7, "ωB97M-V": 2.28}, {"member": "hexyne [3-hexyne]", "note": "Ru(tmm)(CO)₃ → Ru(tmm)(CO)₂* + CO. Its top is a constrained structure, and no saddle.", "r²SCAN+rVV10": 1.52, "rev-vdW-DF2": 1.8, "optB88-vdW": 1.35, "HSE06-D3(BJ)": 1.83}]}, {"quantity": "the whole precursor's adsorption energy on the layer with one molecule missing, in eV", "methods_and_checks": ["Plane-wave PAW DFT on slabs in the DFT code. Learned potentials proposed the structures, r²SCAN+rVV10 converged them, and any other method is a single point on those. Energies have no zero-point terms. Each member has the fastest of its searched reactions, by transition-state theory at 250 °C and 10 Pa, so the sort can change along the series. A product can fall back until its by-product leaves, or until a further step uses it up, which is assumed to take a second. An H atom that splits off an arriving molecule on a metal is assumed not to return. The layer is one packing in a small periodic cell, on an ideal slab, and a missing molecule repeats in every cell. A real layer has a range of gaps, and boundaries and dirt, and can spread aside to make room. A co-reactant can also change it, as by hydrolysing a silane's remaining ligands. So these numbers don't say whether a real film grows. No barrier in a layer has been checked against a measurement. Forty cases on layers were searched again, from another seed and with twice the effort. In r²SCAN+rVV10, 76 bound states moved by 0.06 eV on average (5% of the binding), and three were lower by 0.2 to 0.9 eV. 126 reactions' tops moved by 0.15 eV (13% of their mean distance from the gas's level): 12 were lower by 0.2 to 1.3 eV, and 14 higher by 0.2 to 1.0. So the fastest rate at 250 °C moved over a hundredfold on 17 of 75 faces. Both searches share their potentials and their rules for sites, and can miss the same path. These are calculated steps on ideal slabs, and no forecast of whether or where a film grows, even where the methods agree. A rule that we built on such steps called 22 of 50 published cases of selective deposition rightly (44%), where always saying “no selectivity” gets 25."], "members": [{"member": "AcOH [acetic acid]", "r²SCAN+rVV10": -0.78, "rev-vdW-DF2": -0.65, "optB88-vdW": -0.95, "HSE06-D3(BJ)": -0.9}, {"member": "SiMe₃(NMe₂) [(dimethylamino)trimethylsilane]", "r²SCAN+rVV10": -0.74, "rev-vdW-DF2": -0.64, "optB88-vdW": -0.94, "HSE06-D3(BJ)": -0.82}, {"member": "hexyne [3-hexyne]", "r²SCAN+rVV10": -0.73, "rev-vdW-DF2": -0.59, "optB88-vdW": -0.9, "HSE06-D3(BJ)": -0.74}]}, {"quantity": "the energy of the fastest reaction's top on the layer with one molecule missing, from the reactants, in eV", "methods_and_checks": ["Plane-wave PAW DFT on slabs in the DFT code. Learned potentials proposed the structures, r²SCAN+rVV10 converged them, and any other method is a single point on those. Energies have no zero-point terms. Each member has the fastest of its searched reactions, by transition-state theory at 250 °C and 10 Pa, so the sort can change along the series. A product can fall back until its by-product leaves, or until a further step uses it up, which is assumed to take a second. An H atom that splits off an arriving molecule on a metal is assumed not to return. The layer is one packing in a small periodic cell, on an ideal slab, and a missing molecule repeats in every cell. A real layer has a range of gaps, and boundaries and dirt, and can spread aside to make room. A co-reactant can also change it, as by hydrolysing a silane's remaining ligands. So these numbers don't say whether a real film grows. No barrier in a layer has been checked against a measurement. Forty cases on layers were searched again, from another seed and with twice the effort. In r²SCAN+rVV10, 76 bound states moved by 0.06 eV on average (5% of the binding), and three were lower by 0.2 to 0.9 eV. 126 reactions' tops moved by 0.15 eV (13% of their mean distance from the gas's level): 12 were lower by 0.2 to 1.3 eV, and 14 higher by 0.2 to 1.0. So the fastest rate at 250 °C moved over a hundredfold on 17 of 75 faces. Both searches share their potentials and their rules for sites, and can miss the same path. These are calculated steps on ideal slabs, and no forecast of whether or where a film grows, even where the methods agree. A rule that we built on such steps called 22 of 50 published cases of selective deposition rightly (44%), where always saying “no selectivity” gets 25."], "members": [{"member": "AcOH [acetic acid]", "note": "O–H* + Ru(tmm)(CO)₃ → O–Ru(CO)₃(tmm·H)*. Its top is a constrained structure, and no saddle.", "r²SCAN+rVV10": 0.21, "rev-vdW-DF2": 0.38, "optB88-vdW": 0.09, "HSE06-D3(BJ)": 0.22}, {"member": "SiMe₃(NMe₂) [(dimethylamino)trimethylsilane]", "note": "Ru(tmm)(CO)₃ → Ru(tmm)(CO)₂* + CO.", "r²SCAN+rVV10": 0.98, "rev-vdW-DF2": 1.09, "optB88-vdW": 0.7, "HSE06-D3(BJ)": 0.95}, {"member": "hexyne [3-hexyne]", "note": "O–H* + Ru(tmm)(CO)₃ → O–Ru(CO)₃(tmm·H)*.", "r²SCAN+rVV10": 0.61, "rev-vdW-DF2": 0.77, "optB88-vdW": 0.45, "HSE06-D3(BJ)": 0.53}]}]}